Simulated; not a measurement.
{"reaction": "Ni(Me-amd)2 + H → Ni(CH3NC(CH2)NCH3)(Me-amd) + H2", "what": "Abstraction in the gas: H takes H from C.", "abbreviations": {"Me-amd": "N,N'-dimethylacetamidinate, C4H9N2"}, "about": "One reaction of two uncharged molecules in the gas. The first is a precursor for atomic layer or chemical vapour deposition, a fragment of one or the product of its earlier exchanges, and the other a co-reactant, etchant, by-product or radical that it may meet. Such reactions run where doses overlap, and are only analogues of those on a surface. The reaction was listed by rule, so the same pair may react faster in another way, and its molecules may never have been made. Each is taken as a monomer, though some, such as BH3 and many of Al's, dimerise. Formulas show which atoms are joined, and no multiple bonds.", "method": {"program": "PySCF 2.15.1, in Gaussian basis sets with density fitting. Elements beyond Kr have scalar-relativistic core potentials, and lighter ones no relativity.", "search": "The learned potential OrbMol-v2 searched each molecule's shapes, conformers and spins. It sought the path from random guesses with the bonds half made, and by drawing the free molecules together, and followed each saddle down on both sides. Isomers of one complex are taken to interconvert freely.", "structures": "The lowest few forms of each molecule and the lowest path's saddles were relaxed in ωB97X-D3(BJ), in def2-TZVP with def2-SVP on C and H. So were that path's intermediates, and the reactants' complex and the deepest one where the potential binds them by over 34 kJ/mol, in one whole spin. That functional also gave the harmonic vibrations (by finite differences), the dipoles, the Mayer bond orders and the Hirshfeld charges, whose free atoms are spherical, spin-restricted Hartree–Fock ones.", "energies": "Single points on those structures in def2-TZVPD, with no counterpoise correction. ωB97M-V is the main method, and each molecule has the spin that is lowest in it. Open shells are unrestricted, and so is a singlet saddle, pair's complex or molecule with a partly filled d shell, where ωB97X-D3(BJ) finds that lower. Those states were tested for stability only in that functional, from which the others start. The d⁰ molecules of Cr, Ru and Os were tested too, unless a doubt says otherwise, but are taken as open shells only where all four functionals prefer that by 8 kJ/mol or more, since exact exchange favours it. Other singlet molecules are restricted and untested. r²SCAN has no exact exchange, and usually puts barriers too low. Spin–orbit coupling is left out, but for the levels of free O, OH and halogen atoms, which are from separate first-order PBE0 runs in our DFT code.", "thermal_terms": "Ideal gases at 1 bar, of rigid rotors with unscaled harmonic vibrations, each in one conformer. The entropy of modes under about 100 cm⁻¹ is damped by Grimme's formula. All the methods share these terms.", "rates": "Transition-state theory from the free reactants over each saddle, with Eckart's tunnelling. That is in series with their meeting, as hard spheres 5 Å across, and with the products' parting, by detailed balance with such a meeting (or for a single product, with its falling apart at kT/h). They're forward rates, in the limit of high pressure, with any complex in a steady state. An error of 10 kJ/mol changes one eightfold at 300 °C. The shared entropies' error can be tenfold too, and isn't in the spread."}, "known_errors": ["Against measurements on small molecules, ωB97M-V missed three of our five marks. Its reaction enthalpies are off by 7 kJ/mol on average (8%) in 27 cases with no transition metal, which passed, and by 20 (24%) in 14 with one, which missed. Its 16 rates of abstraction are off threefold on average, which passed. Its 12 other rates are off twentyfold, and their changes between like cases by 106%, which missed. The worst are its only two of transition metals: Ti(NMe2)4 with NH3 is ten million times too slow, for no known reason, and Fe(CO)4 with H2, which changes spin, 20,000 times too fast. Its 20 activation energies are off by 7 kJ/mol (42%), which missed. In that order CCSD(T), which lacks that Ti case, is off by 6%, 16%, elevenfold, eightfold and 21%. Four more cases have no calculated rate. Nearly all the rates are of silanes and germanes, and none is of Mo, W, Ru, Rh or Ir, nor of an exchange between centres, a silylation, an addition to an oxo or a transfer of O.", "In 47 random cases with a rate, most of them small, a separate search from other random starts gave one over ten times higher in 1 (2%), by 300,000 times, and over ten times lower in 2.", "DFT refines only the potential's lowest saddle for a stage, unless that fails. "], "molecules": {"Ni(Me-amd)2": {"spin": "singlet", "other_spins_over_it_kJ_mol": {"triplet": {"ωB97M-V": 24.0, "PW6B95-D3(BJ)": 24.0, "PBE0-D3(BJ)": 18.0, "r²SCAN-D4": 35.5}}, "reacting_bonds": ["C–H 1.10 Å, order 0.94"], "charges_e": ["Ni +0.18", "C -0.10"], "dipole_D": 0.03, "symmetry_number": 2}, "H": {"spin": "doublet", "dipole_D": 0.0, "symmetry_number": 1}, "Ni(CH3NC(CH2)NCH3)(Me-amd)": {"spin": "doublet", "other_spins_over_it_kJ_mol": {"quartet": {"ωB97M-V": 16.7, "PW6B95-D3(BJ)": 17.4, "PBE0-D3(BJ)": 13.9, "r²SCAN-D4": 30.5}}, "charges_e": ["Ni +0.21"], "dipole_D": 2.37, "symmetry_number": 1}, "H2": {"spin": "singlet", "reacting_bonds": ["H–H 0.76 Å, order 1.00"], "dipole_D": 0.0, "symmetry_number": 2}}, "reaction_enthalpy_at_298_K_kJ_mol": {"ωB97M-V": -23.5, "PW6B95-D3(BJ)": -33.4, "PBE0-D3(BJ)": -28.4, "r²SCAN-D4": -56.8, "range": "33.3 kJ/mol, 94% of their mean size", "signs": "agree"}, "of_which_zero_point_kJ_mol": -10.8, "reaction_entropy_at_298_K_J_mol_K": 28.8, "ωB97M-V_reaction_free_energy_at_1_bar_kJ_mol": {"100 °C": -34.4, "200 °C": -37.7, "300 °C": -41.1, "400 °C": -44.6}, "paths": [{"whole_spin": "doublet", "tries": 200, "path": "The lowest found. A lower one may exist.", "stages": [{"saddle_between": "the reactants' complex and the products' complex, by descents on the potential, whose saddle is like this one", "imaginary_mode_cm-1": "1508i", "enthalpy_over_the_free_reactants_at_298_K_kJ_mol": {"ωB97M-V": 31.7, "PW6B95-D3(BJ)": 21.1, "PBE0-D3(BJ)": 16.2, "r²SCAN-D4": -6.6, "range": "38.3 kJ/mol, 203% of their mean size", "signs": "differ"}, "of_which_zero_point_kJ_mol": -6.6, "entropy_at_298_K_J_mol_K": -94.4, "parting": ["C–H 1.34 Å, order 0.49"], "forming": ["H–H 0.95 Å, order 0.51"], "charge_on_the_first_reactants_atoms_e": 0.01, "spin_on_them": 0.56, "structure_Å": "Ni 0.00 0.00 0.00; C -2.56 -0.06 1.79; H -3.12 -0.90 1.35; H -2.01 -0.45 2.66; H -3.29 0.68 2.17; N -1.62 0.54 0.87; C -1.99 1.13 -0.26; C -3.39 1.43 -0.64; H -3.83 0.33 -1.25; H -3.52 2.20 -1.41; H -4.10 1.54 0.19; N -0.93 1.32 -1.03; C -1.04 1.67 -2.43; H -1.55 0.90 -3.03; H -1.57 2.63 -2.57; H -0.03 1.79 -2.84; C 2.56 0.06 -1.79; H 3.33 -0.66 -2.12; H 2.02 0.40 -2.69; H 3.07 0.94 -1.36; N 1.62 -0.54 -0.87; C 2.00 -1.13 0.25; C 3.42 -1.45 0.62; H 3.47 -2.20 1.42; H 3.92 -0.54 0.97; H 3.97 -1.82 -0.26; N 0.94 -1.32 1.03; C 1.02 -1.69 2.42; H 1.59 -2.62 2.57; H 0.01 -1.85 2.81; H 1.50 -0.90 3.05; H -4.15 -0.46 -1.69"}]}], "rates": {"°C": [100, 200, 300, 400], "log10_rate_constant_cm3_per_molecule_and_s": {"ωB97M-V": [-15.1, -14.2, -13.6, -13.1], "PW6B95-D3(BJ)": [-13.6, -13.1, -12.6, -12.3], "PBE0-D3(BJ)": [-13.0, -12.5, -12.2, -11.9], "r²SCAN-D4": [-10.4, -10.4, -10.4, -10.3], "range": [4.7, 3.8, 3.2, 2.8]}, "ωB97M-V_log10_chance_per_collision": [-6.4, -5.6, -5.0, -4.6], "ωB97M-V_limited_at_300_°C_by": "a saddle", "ωB97M-V_tunnelling_factor_at_the_highest_saddle": [4.9, 2.6, 1.9, 1.6]}, "run_times": ["search over shapes, conformers and spins, with the learned potential OrbMol-v2, 2 runs (30 to 31 atoms): 180 to 342 s each on 16 vCPUs (AMD EPYC).", "ωB97X-D3(BJ) relaxations and vibrations, and single points in four functionals, in PySCF, 2 runs (30 to 31 atoms): 16,177 to 19,598 s each on 16 vCPUs (AMD EPYC).", "ωB97X-D3(BJ) relaxations and vibrations, and single points in four functionals, in PySCF, 2 runs (1 to 2 atoms): 3 to 8 s each on 4 vCPUs (AMD EPYC).", "search over shapes, conformers and spins, with the learned potential OrbMol-v2 (2 atoms): 12 s on 4 vCPUs (Intel Xeon).", "search for a reaction's path, with the learned potential OrbMol-v2, 2 runs (32 atoms): 1,689 to 1,909 s each on 16 vCPUs (AMD EPYC).", "ωB97X-D3(BJ) saddle search and vibrations, and single points in four functionals, in PySCF (32 atoms): 11,635 s on 16 vCPUs (AMD EPYC)."]}